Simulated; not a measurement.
{"formula": "BaLaPt2As2", "space_group": "P-3m1", "property": "Bader charges", "method": {"name": "r²SCAN, with Bader's analysis of the density", "program": "our DFT code", "known_error": "In our tests on over 100 crystals, our DFT code's and VASP's mean charges of an element differed by 0.01 e in the median, and by about 0.3 e at most, in perchlorates, where our DFT code's match a calculation with all the electrons."}, "notes": ["A Bader charge is not an oxidation state: in a salt it's usually smaller, and in an alloy it also counts how the atoms share the space.", "Our own script averages the atoms' charges, and gives any maximum of the density on a bond between two like atoms of a non-metal or metalloid to those atoms.", "Electrons between the atoms, as in an electride, count as an atom's unless the density has a maximum there.", "The values leave out spin–orbit coupling."], "structure": {"cell": {"a": 4.353, "c": 8.902}, "sites": [["Ba", "1a", 0, 0, 0], ["La", "1b", 0, 0, 0.5], ["Pt", "2d", "1/3", "2/3", 0.2719], ["As", "2d", "1/3", "2/3", 0.7336]], "relaxed_in": "r²SCAN", "starting_structure": "a guess, made by putting other elements into a known structure and scaling its cell"}, "values": {"mean_charges_e": {"Ba": 1.34, "La": 1.73, "Pt": -0.93, "As": -0.61}, "mean_basin_volumes_Å3": {"Ba": 26.1, "La": 20.9, "Pt": 26.0, "As": 23.5}}, "ground_state": {"method": "r²SCAN", "program": "our DFT code", "energy_above_hull_meV_per_atom": 0, "magnetic_order": "none"}, "run_times": {"this_property": ["Our DFT code, r²SCAN single point with Bader charges (6 atoms, 882 k-points): 20 s on 4 vCPUs (AMD EPYC)."]}}